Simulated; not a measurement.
{"material": "Fd-3m ZrW₂(100) on P4/nmm NaMgAs(001)", "family": "metals on semiconductors and insulators", "design": {"substrate": "NaMgAs", "film": "ZrW2", "fit": 1}, "method": "One abrupt interface between two stoichiometric slabs in vacuum, at 0 K, with the film strained to the substrate. Indices are on the axes of each space group's standard setting. Each crystal was relaxed beforehand in r²SCAN+rVV10 in VASP. The learned potential PET-MAD ranked its faces and endings, and with D3 chose the arrangement, and but for magnetic metals and some other magnets set the film's thinning and inner displacements and each slab's far face, which DFT holds as they are. r²SCAN+rVV10 in our DFT code (PAW, 480 eV, dipole correction) relaxed up to 6 Å on each side of the interface, and the same atoms of each slab alone, for up to three pairs of endings. The values are those of the pair with the highest work of separation less the cost of its two cuts, which is the potential's less what the bare slabs gain in DFT. Band edges are those of the unstrained bulk crystals in HSE06, plus any spin–orbit shift, lined up by the atoms' potentials in each slab's middle, and followed to the interface along any field there. The spin–orbit shifts of NaMgAs are from r²SCAN in VASP.", "check_against_measurements": {"summary": "The barriers were compared with published measurements on 249 pairs, whatever face was measured and with a pair's two barriers related by its measured gap, and were 0.45 eV off for electrons and 0.53 for holes (root mean square), with the largest misses on wide gaps. Their differences between two substrates under one metal beat predicting none, though for electrons only narrowly without the gaps of over 5 eV, but those between two metals on one substrate didn't: they were 0.44 eV off against 0.38, though 70% of those measured at 0.2 eV or more had the right sign. The works were compared with those of 62 pairs, mostly from liquid drops on ceramics or glass and then raised by 28% (the median by which the solid metals' calculated surface energies exceed their liquids' measured surface tensions), and were 0.76 J/m² too high on average, most of all on nitrides, SiC and diamond, and their differences were worse than predicting none (1.04 against 0.54 J/m²). The dipole is unchecked. Where two metals' barriers were calculated to differ by 0.65 eV or more, the measured difference was typically a third of that, so a ranking of metals is the calculation's, and may not hold in real contacts. The 25 electron barriers that were calculated at 0.6 eV or less, with 1.5 eV or more for holes, were 0.5 eV too low on average. About a fifth of the library was added after this comparison: most of its magnets, ordered alloys and semimetals, every crystal of over 24 atoms, and those with Pr, Nd or a noble gas. Eleven electron barriers with those metals, seven of them Cr's, were then 0.77 eV off, or 0.43 without Cr on BN, which was 2.2 eV too low. Three more were stopped unfinished.", "properties": {"electron barrier": {"bar": "missed, with an error in a change of substrate of 0.63 eV, against a bar of 0.40 and 1.31 for predicting no change", "least_change_taken_as_resolved": "0.65 eV"}, "hole barrier": {"bar": "missed, with an error in a change of substrate of 0.80 eV, against a bar of 0.40 and 1.71 for predicting no change", "least_change_taken_as_resolved": "0.8 eV"}}, "failed": {"a barrier's change between two metals on one substrate": "an error of 0.44 eV, against a bar of 0.40 and 0.38 for predicting no change", "work of separation": "an error in a change of 1.04 J/m², against a bar of 0.45 and 0.54 for predicting no change"}}, "known_limit": "Against measurements of liquid metals on crystals with a gap, this method's works of separation did worse than predicting no change. They are those of ideal, clean faces, and can be many times the measured ones, above all on diamond, SiC and nitrides.", "warnings": ["Nothing tests how far the two crystals would react in time, or whether this interface could be grown. Other faces, endings or oxygen contents can give very different values."], "caution": "Some of these results are doubtful; see the notes after them.", "substrate": {"formula": "NaMgAs", "space_group": "P4/nmm", "lattice_lengths_A": [4.365, 4.365, 7.084], "face": "(001)", "cells_in_the_ending": 1, "outer_planes_before_relaxing": "Na, As at 1.0 Å, Mg₂ at 2.6 Å", "on_the_relaxed_bare_face": "each element's outermost atom lies at a depth of 0.0 Å for Na, 0.9 Å for As and 2.5 Å for Mg", "hse06_gap_eV": 1.76, "r2scan_rvv10_gap_without_spin_orbit_coupling_eV": 1.73, "spin_orbit_coupling_included": true, "bare_ionisation_energy_eV": 3.19, "bare_electron_affinity_eV": 1.44}, "film": {"formula": "ZrW2", "space_group": "Fd-3m", "lattice_lengths_A": [7.607, 7.607, 7.607], "face": "(100)", "cells_in_the_ending": 1, "outer_planes_before_relaxing": "W₂, Zr at 1.0 Å, W₂ at 1.9 Å, Zr at 2.9 Å", "on_the_relaxed_bare_face": "each element's outermost atom lies at a depth of 0.0 Å for W and 0.8 Å for Zr", "note": "The lattice lengths are the unstrained crystal's, and the bare levels the strained film's.", "bare_work_function_eV": 4.12}, "fit": "5 cells of ZrW₂(100) on 8 of NaMgAs(001), with [031] along [110], in 152.5 Å² and 249 atoms; the film is strained by +2.7% and +2.7% in the plane and −2.3% along its normal", "values": {"electron_barrier_eV": 0.13, "hole_barrier_eV": 1.63, "work_of_separation_J_per_m2": 1.31, "shortest_distance_across_A": 2.7, "interface_dipole_eV": 2.55}, "standard_errors": {}, "definitions": {"electron_barrier_eV": "The substrate's conduction edge less the Fermi level.", "hole_barrier_eV": "The Fermi level less the substrate's valence edge.", "work_of_separation_J_per_m2": "The energy to part the interface into two relaxed slabs, with the film still strained.", "shortest_distance_across_A": "The shortest distance between an atom of the substrate and one of the film.", "interface_dipole_eV": "How far joining raises the film's levels against the substrate's, from where a common vacuum level puts them."}, "search": ["the learned potential PET-MAD, with D3's dispersion, relaxed 32 placings of 2 pairs of endings, and has a work of separation of 1.42 J/m² for this one", "NaMgAs ends, before relaxing and in one cell of its face, in Na, As at 1.0 Å, Mg₂ at 2.6 Å", "ZrW₂ ends, before relaxing and in one cell of its face, in W₂, Zr at 1.0 Å, W₂ at 1.9 Å, Zr at 2.9 Å"], "other_endings": ["in the same DFT with ZrW₂ ending in Zr, W₂ at 1.0 Å, Zr at 1.9 Å, W₂ at 2.9 Å, which ranks 0.36 J/m² behind: electron barrier 0.10 eV, hole barrier 1.66 eV, dipole +2.00 eV and work of separation 0.94 J/m², with a bare work function of 3.54 eV for ZrW₂ and Zr–As nearest across (its joined cell's furthest atom, of Na, moved 1.30 Å; less sure, for a rearranged joined cell)"], "bonding": "shortest distance across 2.70 Å (W–As, the film's atom first); contacts within 1.17 times their covalent radii and 0.7 Å of both atoms' shortest: W–As 5.2 per nm² at 2.70–2.84 Å, W–Na 21.0 per nm² at 2.77–3.53 Å, Zr–Na 7.9 per nm² at 3.22–3.75 Å, Zr–As 0.7 per nm² at 3.38 Å", "structure": {"cell_A": [[8.731, 8.731, 0.0], [-8.731, 8.731, 0.0], [0.0, 0.0, 46.08]], "symbols": "Na As Mg Mg As Na Na As Mg Mg As Na Na As Mg Mg As Na Na As Mg Mg As Na Na As Mg Mg As Na Na As Mg Mg As Na Na As Mg Mg As Na Na As Mg Mg As Na Na As Mg Mg As Na Na As Mg Mg As Na Na As Mg Mg As Na Na As Mg Mg As Na Na As Mg Mg As Na Na As Mg Mg As Na Na As Mg Mg As Na Na As Mg Mg As Na Na As Mg Mg As Na Na As Mg Mg As Na Na As Mg Mg As Na Na As Mg Mg As Na Na As Mg Mg As Na Na As Mg Mg As Na Na As Mg Mg As Na Na As Mg Mg As Na Zr W W Zr W W Zr W W Zr W W Zr W W Zr W W Zr W W Zr W W Zr W W Zr W W Zr W W Zr W W Zr W W Zr W W Zr W W Zr W W Zr W W Zr W W Zr W W Zr W W Zr W W Zr W W Zr W W Zr W W Zr W W Zr W W Zr W W Zr W W Zr W W Zr W W Zr W W Zr W W Zr W W Zr W W Zr W W", "substrate_atoms": 144, "positions_from_the_learned_potential_A": [[-4.37, 6.55, 6.79], [-2.19, 4.37, 7.71], [4.35, 13.1, 9.26], [-2.19, 6.55, 9.27], [-4.37, 6.55, 10.79], [-2.18, 4.37, 11.81], [-4.37, 6.55, 13.72], [-2.18, 4.37, 14.76], [-4.37, 4.37, 16.31], [-2.18, 6.55, 16.31], [-4.37, 6.55, 17.85], [-2.18, 4.37, 18.89], [-4.37, 6.55, 20.8], [-2.06, 4.22, 21.83], [4.31, 13.03, 23.13], [-2.11, 6.57, 22.99], [-4.34, 6.58, 24.19], [-2.31, 4.77, 25.38], [-4.37, 10.92, 6.79], [-2.19, 8.73, 7.71], [-4.38, 8.73, 9.26], [-2.19, 10.91, 9.27], [-4.37, 10.92, 10.79], [-2.18, 8.73, 11.81], [-4.37, 10.91, 13.72], [-2.18, 8.73, 14.76], [-4.37, 8.73, 16.31], [-2.18, 10.91, 16.31], [-4.37, 10.91, 17.85], [-2.18, 8.73, 18.89], [-4.37, 10.91, 20.8], [-2.08, 8.87, 21.74], [-4.43, 8.79, 23.0], [-2.21, 10.94, 23.41], [-4.49, 10.66, 24.98], [-2.38, 8.54, 25.17], [-0.01, 2.19, 6.79], [-6.56, 8.73, 7.71], [8.72, 8.73, 9.26], [2.17, 2.18, 9.27], [-0.01, 2.18, 10.79], [-6.55, 8.73, 11.81], [0.0, 2.18, 13.72], [-6.55, 8.73, 14.76], [0.0, 0.0, 16.31], [2.18, 2.18, 16.31], [0.0, 2.18, 17.85], [-6.55, 8.73, 18.89], [0.0, 2.18, 20.8], [-6.76, 8.79, 21.84], [8.63, 8.67, 23.47], [2.11, 2.2, 23.47], [-0.02, 2.17, 25.24], [-6.43, 8.35, 25.37], [-0.01, 6.55, 6.79], [2.17, 4.37, 7.71], [-0.01, 4.36, 9.26], [2.17, 6.55, 9.27], [-0.01, 6.55, 10.79], [2.18, 4.37, 11.81], [0.0, 6.55, 13.72], [2.18, 4.37, 14.76], [0.0, 4.37, 16.31], [2.18, 6.55, 16.31], [0.0, 6.55, 17.85], [2.18, 4.37, 18.89], [0.0, 6.55, 20.8], [2.22, 4.39, 22.01], [0.05, 4.38, 23.43], [2.19, 6.59, 23.58], [-0.13, 6.65, 24.92], [1.07, 4.63, 26.46], [-0.01, 10.92, 6.79], [2.17, 8.73, 7.71], [-0.01, 8.73, 9.26], [2.17, 10.91, 9.27], [-0.01, 10.92, 10.79], [2.18, 8.73, 11.81], [0.0, 10.91, 13.72], [2.18, 8.73, 14.76], [0.0, 8.73, 16.31], [2.18, 10.91, 16.31], [0.0, 10.91, 17.85], [2.18, 8.73, 18.89], [0.0, 10.91, 20.8], [2.3, 8.74, 22.03], [0.09, 8.8, 23.4], [2.16, 10.97, 23.52], [-0.07, 10.86, 25.09], [2.36, 9.87, 26.42], [-0.01, 15.28, 6.79], [2.17, 13.1, 7.71], [-0.01, 13.1, 9.26], [2.17, 15.28, 9.27], [-0.01, 15.28, 10.79], [2.18, 13.1, 11.81], [0.0, 15.28, 13.72], [2.18, 13.1, 14.76], [0.0, 13.1, 16.31], [-6.55, 6.55, 16.31], [0.0, 15.28, 17.85], [2.18, 13.1, 18.89], [0.0, 15.28, 20.8], [2.03, 12.96, 21.77], [-0.06, 13.02, 23.53], [2.09, 15.14, 23.15], [0.13, 15.16, 25.03], [-4.43, 6.51, 26.77], [4.36, 6.55, 6.79], [-2.19, 13.1, 7.71], [4.35, 4.36, 9.26], [6.54, 6.55, 9.27], [4.36, 6.55, 10.79], [-2.18, 13.1, 11.81], [4.37, 6.55, 13.72], [-2.18, 13.1, 14.76], [4.37, 4.37, 16.31], [6.55, 6.55, 16.31], [4.37, 6.55, 17.85], [-2.18, 13.1, 18.89], [4.37, 6.55, 20.8], [-2.3, 13.14, 22.05], [4.29, 4.32, 23.69], [-2.22, 15.23, 23.66], [4.32, 6.55, 25.22], [-2.48, 11.89, 26.45], [4.36, 10.92, 6.79], [6.54, 8.73, 7.71], [4.35, 8.73, 9.26], [6.54, 10.91, 9.27], [4.36, 10.92, 10.79], [6.55, 8.73, 11.81], [4.37, 10.91, 13.72], [6.55, 8.73, 14.76], [4.37, 8.73, 16.31], [-2.18, 2.18, 16.31], [4.37, 10.91, 17.85], [6.55, 8.73, 18.89], [4.37, 10.91, 20.8], [6.47, 8.68, 22.05], [4.38, 8.78, 23.71], [6.56, 10.87, 23.52], [4.41, 11.16, 25.03], [7.55, 8.44, 26.47], [3.43, 12.67, 39.29], [1.21, 10.47, 38.52], [3.89, 9.58, 38.52], [-0.94, 8.27, 37.69], [2.99, 11.33, 36.78], [2.11, 8.71, 36.76], [-0.07, 10.89, 35.85], [4.74, 12.2, 34.92], [0.36, 7.84, 34.92], [2.55, 10.02, 33.98], [-0.51, 9.58, 33.05], [0.36, 12.2, 33.05], [1.68, 7.39, 32.12], [1.23, 10.44, 31.15], [3.84, 9.57, 31.18], [0.81, 13.51, 30.23], [2.97, 11.3, 29.28], [2.09, 8.68, 29.28], [-0.06, 10.89, 28.37], [4.81, 12.0, 27.52], [0.23, 7.63, 27.47], [-0.06, 2.19, 39.29], [6.45, 8.73, 38.52], [0.4, 16.56, 38.52], [4.3, 6.53, 37.69], [-0.51, 0.85, 36.78], [-1.38, 15.69, 36.76], [5.17, 9.14, 35.85], [1.25, 1.72, 34.92], [5.6, 6.09, 34.92], [7.79, 8.27, 33.98], [4.73, 7.83, 33.05], [5.6, 10.45, 33.05], [-1.81, 14.38, 32.11], [6.48, 8.71, 31.18], [0.36, 16.58, 31.18], [-2.7, 3.01, 30.27], [-0.5, 0.86, 29.32], [-1.36, 15.7, 29.28], [5.11, 9.14, 28.49], [1.35, 1.69, 27.59], [5.52, 6.13, 27.57], [1.68, 7.43, 39.29], [-0.53, 5.23, 38.52], [2.15, 4.34, 38.52], [-2.69, 3.03, 37.69], [1.24, 6.09, 36.78], [0.37, 3.47, 36.76], [-1.82, 5.65, 35.85], [2.99, 6.96, 34.92], [-1.39, 2.6, 34.92], [0.8, 4.78, 33.98], [-2.26, 4.34, 33.05], [-1.38, 6.96, 33.05], [-0.07, 2.16, 32.12], [-0.49, 5.2, 31.19], [2.12, 4.34, 31.19], [-0.92, 8.26, 30.3], [1.23, 6.08, 29.29], [0.38, 3.46, 29.32], [-1.79, 5.59, 28.53], [3.1, 6.91, 27.58], [-1.45, 2.65, 27.59], [-1.81, 14.42, 39.29], [-4.03, 12.22, 38.52], [-1.35, 11.32, 38.52], [-6.18, 10.02, 37.69], [-2.25, 13.08, 36.78], [-3.13, 10.45, 36.76], [3.42, 3.9, 35.85], [-0.5, 13.94, 34.92], [-4.88, 9.58, 34.92], [-2.69, 11.76, 33.98], [-5.75, 11.32, 33.05], [3.86, 5.21, 33.05], [-3.56, 9.15, 32.13], [-3.98, 12.21, 31.19], [-1.36, 11.35, 31.17], [4.3, 6.53, 30.26], [-2.21, 13.1, 29.3], [-3.13, 10.49, 29.33], [3.49, 3.91, 28.5], [-0.36, 14.14, 27.48], [-4.9, 9.8, 27.55], [-3.55, 9.18, 39.29], [-5.77, 6.98, 38.52], [-3.09, 6.08, 38.52], [0.81, 13.51, 37.69], [-4.0, 7.84, 36.78], [-4.87, 5.21, 36.76], [-7.06, 7.4, 35.85], [-2.25, 8.7, 34.92], [2.11, 13.08, 34.92], [-4.44, 6.52, 33.98], [1.24, 14.82, 33.05], [-6.62, 8.71, 33.05], [3.41, 12.63, 32.11], [-5.75, 6.97, 31.19], [-3.13, 6.07, 31.2], [-6.18, 10.03, 30.28], [-4.01, 7.84, 29.38], [-4.9, 5.18, 29.33], [-7.08, 7.45, 28.5], [-2.09, 8.64, 27.9], [2.02, 13.14, 27.68]], "relaxed_positions_A": [[-4.37, 6.55, 6.79], [-2.19, 4.37, 7.71], [4.35, 13.1, 9.26], [-2.19, 6.55, 9.27], [-4.37, 6.55, 10.79], [-2.18, 4.37, 11.81], [-4.37, 6.55, 13.72], [-2.18, 4.37, 14.76], [-4.37, 4.37, 16.31], [-2.18, 6.55, 16.31], [-4.37, 6.55, 17.85], [-2.18, 4.37, 18.89], [-4.37, 6.55, 20.8], [-2.07, 4.22, 21.81], [4.31, 13.04, 23.14], [-2.11, 6.56, 23.0], [-4.34, 6.58, 24.19], [-2.29, 4.79, 25.47], [-4.37, 10.92, 6.79], [-2.19, 8.73, 7.71], [-4.38, 8.73, 9.26], [-2.19, 10.91, 9.27], [-4.37, 10.92, 10.79], [-2.18, 8.73, 11.81], [-4.37, 10.91, 13.72], [-2.18, 8.73, 14.76], [-4.37, 8.73, 16.31], [-2.18, 10.91, 16.31], [-4.37, 10.91, 17.85], [-2.18, 8.73, 18.89], [-4.37, 10.91, 20.8], [-2.08, 8.85, 21.71], [-4.43, 8.8, 23.01], [-2.2, 10.92, 23.4], [-4.47, 10.67, 24.94], [-2.4, 8.53, 25.23], [-0.01, 2.19, 6.79], [-6.56, 8.73, 7.71], [8.72, 8.73, 9.26], [2.17, 2.18, 9.27], [-0.01, 2.18, 10.79], [-6.55, 8.73, 11.81], [0.0, 2.18, 13.72], [-6.55, 8.73, 14.76], [0.0, 0.0, 16.31], [2.18, 2.18, 16.31], [0.0, 2.18, 17.85], [-6.55, 8.73, 18.89], [0.0, 2.18, 20.8], [-6.77, 8.79, 21.82], [8.62, 8.68, 23.47], [2.1, 2.19, 23.49], [-0.02, 2.17, 25.21], [-6.46, 8.35, 25.44], [-0.01, 6.55, 6.79], [2.17, 4.37, 7.71], [-0.01, 4.36, 9.26], [2.17, 6.55, 9.27], [-0.01, 6.55, 10.79], [2.18, 4.37, 11.81], [0.0, 6.55, 13.72], [2.18, 4.37, 14.76], [0.0, 4.37, 16.31], [2.18, 6.55, 16.31], [0.0, 6.55, 17.85], [2.18, 4.37, 18.89], [0.0, 6.55, 20.8], [2.21, 4.37, 21.95], [0.05, 4.38, 23.42], [2.2, 6.58, 23.53], [-0.09, 6.64, 24.88], [1.12, 4.62, 26.45], [-0.01, 10.92, 6.79], [2.17, 8.73, 7.71], [-0.01, 8.73, 9.26], [2.17, 10.91, 9.27], [-0.01, 10.92, 10.79], [2.18, 8.73, 11.81], [0.0, 10.91, 13.72], [2.18, 8.73, 14.76], [0.0, 8.73, 16.31], [2.18, 10.91, 16.31], [0.0, 10.91, 17.85], [2.18, 8.73, 18.89], [0.0, 10.91, 20.8], [2.29, 8.76, 21.97], [0.08, 8.8, 23.39], [2.14, 10.98, 23.52], [-0.07, 10.86, 25.05], [2.37, 9.76, 26.44], [-0.01, 15.28, 6.79], [2.17, 13.1, 7.71], [-0.01, 13.1, 9.26], [2.17, 15.28, 9.27], [-0.01, 15.28, 10.79], [2.18, 13.1, 11.81], [0.0, 15.28, 13.72], [2.18, 13.1, 14.76], [0.0, 13.1, 16.31], [-6.55, 6.55, 16.31], [0.0, 15.28, 17.85], [2.18, 13.1, 18.89], [0.0, 15.28, 20.8], [2.03, 12.97, 21.75], [-0.08, 13.02, 23.52], [2.08, 15.15, 23.17], [0.06, 15.16, 25.0], [-4.42, 6.5, 26.81], [4.36, 6.55, 6.79], [-2.19, 13.1, 7.71], [4.35, 4.36, 9.26], [6.54, 6.55, 9.27], [4.36, 6.55, 10.79], [-2.18, 13.1, 11.81], [4.37, 6.55, 13.72], [-2.18, 13.1, 14.76], [4.37, 4.37, 16.31], [6.55, 6.55, 16.31], [4.37, 6.55, 17.85], [-2.18, 13.1, 18.89], [4.37, 6.55, 20.8], [-2.29, 13.13, 21.98], [4.3, 4.31, 23.64], [-2.25, 15.24, 23.61], [4.31, 6.54, 25.18], [-2.47, 11.96, 26.46], [4.36, 10.92, 6.79], [6.54, 8.73, 7.71], [4.35, 8.73, 9.26], [6.54, 10.91, 9.27], [4.36, 10.92, 10.79], [6.55, 8.73, 11.81], [4.37, 10.91, 13.72], [6.55, 8.73, 14.76], [4.37, 8.73, 16.31], [-2.18, 2.18, 16.31], [4.37, 10.91, 17.85], [6.55, 8.73, 18.89], [4.37, 10.91, 20.8], [6.46, 8.71, 22.01], [4.36, 8.79, 23.69], [6.55, 10.89, 23.55], [4.37, 11.17, 25.02], [7.53, 8.46, 26.47], [3.45, 12.68, 39.33], [1.24, 10.48, 38.55], [3.91, 9.58, 38.55], [-0.92, 8.28, 37.73], [3.01, 11.34, 36.81], [2.13, 8.71, 36.8], [-0.05, 10.89, 35.88], [4.76, 12.2, 34.95], [0.38, 7.84, 34.95], [2.57, 10.02, 34.02], [-0.49, 9.58, 33.09], [0.39, 12.2, 33.09], [1.7, 7.4, 32.17], [1.26, 10.45, 31.23], [3.87, 9.57, 31.24], [0.84, 13.51, 30.33], [3.01, 11.3, 29.32], [2.12, 8.68, 29.35], [-0.02, 10.91, 28.43], [4.88, 11.9, 27.57], [0.12, 7.59, 27.51], [-0.04, 2.2, 39.33], [6.47, 8.73, 38.55], [0.42, 16.57, 38.55], [4.32, 6.53, 37.73], [-0.48, 0.86, 36.81], [-1.36, 15.7, 36.8], [5.19, 9.15, 35.88], [1.27, 1.73, 34.95], [5.62, 6.1, 34.95], [7.81, 8.28, 34.02], [4.75, 7.84, 33.09], [5.63, 10.46, 33.09], [-1.79, 14.39, 32.16], [6.5, 8.7, 31.24], [0.38, 16.57, 31.25], [-2.67, 3.01, 30.35], [-0.47, 0.85, 29.37], [-1.34, 15.66, 29.32], [5.16, 9.12, 28.55], [1.36, 1.69, 27.63], [5.48, 6.22, 27.61], [1.71, 7.44, 39.33], [-0.51, 5.24, 38.55], [2.17, 4.34, 38.55], [-2.66, 3.04, 37.73], [1.26, 6.1, 36.81], [0.39, 3.47, 36.8], [-1.8, 5.66, 35.88], [3.01, 6.96, 34.95], [-1.36, 2.6, 34.95], [0.82, 4.78, 34.02], [-2.23, 4.35, 33.09], [-1.36, 6.96, 33.09], [-0.05, 2.16, 32.18], [-0.47, 5.2, 31.25], [2.14, 4.35, 31.24], [-0.9, 8.26, 30.37], [1.25, 6.13, 29.32], [0.39, 3.47, 29.37], [-1.8, 5.6, 28.59], [3.15, 6.84, 27.61], [-1.41, 2.64, 27.63], [-1.79, 14.42, 39.33], [-4.0, 12.22, 38.55], [-1.32, 11.33, 38.55], [-6.16, 10.02, 37.73], [-2.23, 13.08, 36.81], [-3.1, 10.46, 36.8], [3.44, 3.91, 35.88], [-0.48, 13.95, 34.95], [-4.86, 9.59, 34.95], [-2.67, 11.77, 34.02], [-5.73, 11.33, 33.09], [3.88, 5.22, 33.09], [-3.54, 9.15, 32.19], [-3.96, 12.23, 31.25], [-1.34, 11.35, 31.22], [4.33, 6.53, 30.34], [-2.19, 13.11, 29.34], [-3.13, 10.52, 29.37], [3.48, 3.94, 28.55], [-0.18, 14.13, 27.53], [-4.93, 9.84, 27.6], [-3.53, 9.18, 39.33], [-5.75, 6.99, 38.55], [-3.07, 6.09, 38.55], [0.83, 13.52, 37.73], [-3.98, 7.84, 36.81], [-4.85, 5.22, 36.8], [-7.03, 7.4, 35.88], [-2.22, 8.71, 34.95], [2.13, 13.08, 34.95], [-4.42, 6.53, 34.02], [1.26, 14.82, 33.09], [-6.6, 8.71, 33.09], [3.44, 12.63, 32.17], [-5.73, 6.96, 31.25], [-3.12, 6.08, 31.25], [-6.17, 10.04, 30.35], [-4.01, 7.85, 29.41], [-4.86, 5.17, 29.38], [-7.03, 7.44, 28.57], [-2.04, 8.68, 27.98], [2.01, 13.05, 27.68]], "largest_force_eV_per_A": 0.069}, "notes_on_the_results": {"warnings": ["The joined cell has rearranged, moving an atom of Na in NaMgAs by 3.1 Å, and another search could end elsewhere.", "The crystals have begun to react or mix, and the values include that. These atoms have lost at least half of their shortest bonds to their own crystal, and are bonded to the other: 1 Na of NaMgAs (from As to W)."]}, "run_times": ["structure search with the learned potential PET-MAD and D3 (249 atoms): 458 s on 16 vCPUs (AMD EPYC).", "r²SCAN+rVV10 potentials and edges of a bulk crystal in our DFT code (6 atoms): 4 s on 16 vCPUs (AMD EPYC).", "HSE06 band edges of a bulk crystal in our DFT code (6 atoms): 12 s on 16 vCPUs (AMD EPYC).", "r²SCAN+rVV10 relaxation of a slab in our DFT code, 6 runs (105 to 249 atoms): 125 to 4,588 s each on 16 vCPUs (AMD EPYC, Intel Xeon).", "r²SCAN+rVV10 single point of a slab in our DFT code, 5 runs (105 to 249 atoms): 34 to 700 s each on 16 vCPUs (Intel Xeon).", "HSE06 band edges of NaMgAs, at listed points and over the zone, in our DFT code (6 atoms): 10 s on 16 vCPUs (AMD EPYC)."]}